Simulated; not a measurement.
{"property": "how strain changes a point defect's energies", "host": "zinc-blende ZnS", "formula": "ZnS", "defect": "a vacancy of S paired with an interstitial H", "symbol": "v_S–H_i", "method": "Plane-wave PAW DFT, in a supercell of 256 sites with one k-point away from Γ, Gaussian smearing of 0.01 eV and no symmetry, at 0 K and without vibrations, dispersion or spin–orbit coupling. Each charge starts from its own lowest site, structure and spin, which a search of many sites, rebonded shapes and random moves had found in r²SCAN and HSE06, without strain and with an older build. Other low shapes or spins were tried again here, and any that came lower was taken. HSE06 relaxed the atoms to 0.005 eV/Å without strain, and to 0.01 at each strain of the series. DD-r²SCAN and r²SCAN each moved the atoms again, without strain. Each method has its own lattice and elastic constants, and its cutoff's middle is 510 eV in HSE06, 570 eV in DD-r²SCAN and 570 eV in r²SCAN. DD-r²SCAN is a dielectric-dependent global hybrid on r²SCAN, whose 18.4% of exact exchange is the inverse of r²SCAN's optical permittivity. G₀W₀ gives only the slope of the host's gap, on r²SCAN's orbitals and lattice and among 6×6×6 k-points. Each relaxed cell was searched for lower electronic states. A strained one starts from the unstrained structure and magnetic order, so another form may come lower under strain. Dipoles come from the stress less the perfect supercell's, averaged over the defect's own symmetry. Charged formation energies have Kumagai and Oba's correction, with r²SCAN's static permittivity and its slope in the strain. Their dipoles take the band edge's own slope, in place of the program's estimated offset.", "known_error": "Against measurements, and as a share of their mean size, HSE06 missed the volumes of 12 dopants in Si, Ge, GaAs and diamond by 20% on average, the pressure shifts of 16 levels in Si, Ge, GaAs and InP by 19%, and the traceless dipoles of 6 defects in Si and diamond by 26%, with every clear sign right. Most of those levels' shifts are largely the band's own. No other host was checked, and so no oxide or nitride.", "definitions": "Strain and stress are positive in tension. The conventional cell's a lies along x and its b in the plane of x and y, and tensors are listed as xx, yy, zz, yz, xz and xy. The elastic dipole is minus the formation energy's slope in the strain, with the atoms' chemical potentials fixed. The relaxation volume is that energy's slope in the pressure, where 1 Å³ is 6.24 meV/GPa. It's the crystal's change of volume at a fixed number of sites. An atom's listed neighbours are only its nearest, and may leave out bonds that are over about a tenth longer. So these volumes and the series leave out the new site that a vacancy's atom may take elsewhere, which its formation volume and enthalpy would include. A charged defect's values depend on where its electrons go, and have the Fermi level tied to the valence band's top unless they name the conduction band. Where a strain splits either edge, dipoles and slopes take its mean, while the series takes the highest valence state and the lowest conduction one. Under biaxial strain the crystal is a film on the named plane with a free face, and under uniaxial stress a bar along the named direction with free sides, both by linear elasticity. Slopes are for the printed orientation under each equivalent plane or direction. The series takes at each sign the one that lowers the energy most, as if the defect could turn. Each charge is oriented and turned by itself, so the difference of two charges' printed slopes needn't be a level's.", "notes": ["At the charge +3: In the search this pair lay above its separated parts at every Fermi level, so it isn't bound, and would last only while they can't move."], "host_crystal": {"space_group": "F-43m", "a_b_c_Å": {"HSE06": [5.425, 5.425, 5.425], "DD-r²SCAN": [5.393, 5.393, 5.393], "r²SCAN": [5.39, 5.39, 5.39]}, "volume_per_atom_Å3": {"HSE06": 19.96, "DD-r²SCAN": 19.61, "r²SCAN": 19.58}, "bulk_modulus_GPa": {"HSE06": 75, "DD-r²SCAN": 80, "r²SCAN": 79}, "elastic_constants_in_HSE06_GPa": {"C11": 103, "C12": 61, "C44": 48}, "band_gap_eV": {"HSE06": 3.28, "DD-r²SCAN": 3.93, "r²SCAN": 2.71}, "gap_under_pressure_meV_per_GPa": {"HSE06": 63.2, "DD-r²SCAN": 61.7, "r²SCAN": 58.5, "G₀W₀": 63.8}, "dipole_to_add_per_unit_charge_for_the_conduction_band_in_HSE06_eV": [4.7, 4.7, 4.7, 0.0, 0.0, 0.0]}, "states": [{"charge": 3, "net_spin_μB": 0, "structure_in_HSE06": {"point_group_within_0.04_Å": "m", "in_words": "One H lies between the sites, with 1 S at 1.34 Å. A site of S, which in the perfect crystal has 4 neighbours at a mean 2.35 Å, is empty, with 4 Zn at 2.96 to 3.01 Å from its middle. The host's other largest moves are Zn by 0.67 Å, Zn by 0.64 Å, Zn by 0.64 Å and Zn by 0.62 Å.", "nearest_atoms_Å": ["H -0.79 -0.79 0.41", "S -1.64 -1.64 -0.20", "Zn -0.88 -0.88 -2.28", "Zn 2.50 2.50 -2.12", "Zn 2.53 -0.93 1.32", "Zn -0.93 2.53 1.32", "Zn -3.64 -3.64 -2.12"]}, "Bader_charges_and_volumes_in_HSE06": "H +0.02 e and 6.3 Å³; the perfect host's S -0.98 e and 26.7 Å³; the perfect host's Zn +0.98 e and 13.2 Å³", "elastic_dipole_eV": {"HSE06": [17.4, 17.4, 18.5, 0.6, 0.6, -0.6], "DD-r²SCAN": [17.9, 17.9, 19.0, 0.4, 0.4, -0.7], "r²SCAN": [17.7, 17.7, 18.8, 0.4, 0.4, -0.7]}, "relaxation_volume_Å3": {"HSE06": 38.0, "DD-r²SCAN": 36.4, "r²SCAN": 36.9}, "relaxation_volume_with_the_Fermi_level_at_the_conduction_band_Å3": {"HSE06": 68.3, "DD-r²SCAN": 66.0, "r²SCAN": 65.0}, "slopes_of_the_formation_energy": {"meV_per_%_of_biaxial_strain": {"(0 0 1)": {"HSE06": -131, "DD-r²SCAN": -129, "r²SCAN": -130}, "(0 1 0), (1 0 0)": {"HSE06": -154, "DD-r²SCAN": -154, "r²SCAN": -154}}, "meV_per_%_of_strain_under_uniaxial_stress": {"[1 1 0]": {"HSE06": -61, "DD-r²SCAN": -59, "r²SCAN": -60}, "[1 -1 0], [1 0 -1], [0 1 -1]": {"HSE06": -73, "DD-r²SCAN": -74, "r²SCAN": -74}, "[0 1 1], [1 0 1]": {"HSE06": -84, "DD-r²SCAN": -83, "r²SCAN": -83}}}}, {"charge": 1, "net_spin_μB": 0, "structure_in_HSE06": {"point_group_within_0.04_Å": "mm2", "in_words": "One H has 2 Zn at 1.81 Å, and lies 0.73 Å from a site of S, which in the perfect crystal has 4 neighbours at a mean 2.35 Å. The host's other largest moves are Zn by 0.54 Å and Zn by 0.54 Å.", "nearest_atoms_Å": ["H 0.00 0.00 0.00", "Zn 1.18 -0.68 1.18", "Zn -1.19 -0.68 -1.19", "Zn 1.67 2.40 -1.67", "Zn -1.67 2.40 1.67"]}, "Bader_charges_and_volumes_in_HSE06": "H -0.48 e and 12.8 Å³", "elastic_dipole_eV": {"HSE06": [0.5, 2.9, 0.5, 0.0, -3.3, 0.0], "DD-r²SCAN": [0.1, 2.6, 0.1, 0.0, -3.3, 0.0], "r²SCAN": [0.2, 2.6, 0.2, 0.0, -3.2, 0.0]}, "relaxation_volume_Å3": {"HSE06": 2.7, "DD-r²SCAN": 1.9, "r²SCAN": 2.0}, "relaxation_volume_with_the_Fermi_level_at_the_conduction_band_Å3": {"HSE06": 12.8, "DD-r²SCAN": 11.8, "r²SCAN": 11.3}, "slopes_of_the_formation_energy": {"meV_per_%_of_biaxial_strain": {"(0 0 1), (1 0 0)": {"HSE06": -28, "DD-r²SCAN": -25, "r²SCAN": -25}, "(0 1 0)": {"HSE06": 25, "DD-r²SCAN": 28, "r²SCAN": 27}}, "meV_per_%_of_strain_under_uniaxial_stress": {"[1 1 0], [1 -1 0], [0 1 1], [0 1 -1]": {"HSE06": -14, "DD-r²SCAN": -13, "r²SCAN": -13}, "[1 0 -1]": {"HSE06": -20, "DD-r²SCAN": -18, "r²SCAN": -18}, "[1 0 1]": {"HSE06": 45, "DD-r²SCAN": 46, "r²SCAN": 45}}}}, {"charge": -1, "net_spin_μB": 0, "structure_in_HSE06": {"point_group_within_0.04_Å": "mm2", "in_words": "One H lies between the sites, with 2 Zn at 1.71 Å. A site of S, which in the perfect crystal has 4 neighbours at a mean 2.35 Å, is empty, with 2 Zn at 1.91 Å and 2 Zn at 2.29 Å from its middle. The host's other largest moves are Zn by 0.68 Å and Zn by 0.68 Å.", "nearest_atoms_Å": ["H 0.00 0.00 -0.64", "Zn 1.20 1.20 -0.89", "Zn -1.20 -1.20 -0.89", "Zn 0.88 -0.88 2.10", "Zn -0.88 0.88 2.10"]}, "Bader_charges_and_volumes_in_HSE06": "H -0.46 e and 8.7 Å³", "elastic_dipole_eV": {"HSE06": [-7.4, -7.4, -0.7, 0.0, 0.0, 0.1], "DD-r²SCAN": [-8.3, -8.3, -1.2, 0.0, 0.0, 0.2], "r²SCAN": [-8.4, -8.4, -1.5, 0.0, 0.0, 0.2]}, "relaxation_volume_Å3": {"HSE06": -11.0, "DD-r²SCAN": -11.9, "r²SCAN": -12.5}, "relaxation_volume_with_the_Fermi_level_at_the_conduction_band_Å3": {"HSE06": -21.1, "DD-r²SCAN": -21.7, "r²SCAN": -21.8}, "slopes_of_the_formation_energy": {"meV_per_%_of_biaxial_strain": {"(0 0 1)": {"HSE06": 140, "DD-r²SCAN": 151, "r²SCAN": 150}, "(0 1 0), (1 0 0)": {"HSE06": -6, "DD-r²SCAN": -4, "r²SCAN": -1}}, "meV_per_%_of_strain_under_uniaxial_stress": {"[1 1 0]": {"HSE06": 70, "DD-r²SCAN": 75, "r²SCAN": 75}, "[1 -1 0]": {"HSE06": 72, "DD-r²SCAN": 79, "r²SCAN": 79}, "[1 0 -1], [0 1 1], [0 1 -1], [1 0 1]": {"HSE06": -3, "DD-r²SCAN": -2, "r²SCAN": 0}}}}], "levels": [{"transition": "(+3/+1)", "notes": ["In r²SCAN it lies outside the gap."], "above_the_valence_band_eV": {"HSE06": 0.39, "DD-r²SCAN": 0.45, "r²SCAN": -0.24}, "growth_of_its_distance_from_the_valence_band_meV_per_GPa": {"HSE06": -110, "DD-r²SCAN": -108, "r²SCAN": -109}, "growth_of_its_distance_from_the_conduction_band_meV_per_GPa": {"HSE06": 173, "DD-r²SCAN": 169, "r²SCAN": 167}}, {"transition": "(+1/-1)", "above_the_valence_band_eV": {"HSE06": 2.6, "DD-r²SCAN": 2.79, "r²SCAN": 2.0}, "growth_of_its_distance_from_the_valence_band_meV_per_GPa": {"HSE06": -43, "DD-r²SCAN": -43, "r²SCAN": -45}, "growth_of_its_distance_from_the_conduction_band_meV_per_GPa": {"HSE06": 106, "DD-r²SCAN": 105, "r²SCAN": 104}}], "agreement_of_the_methods": "Each of the defect's volumes and slopes has 3 methods. Of the 23 that aren't close to zero, they agree on every sign, and their range is a median 5% of the largest size. They agree on the order of the charges' volumes.", "series_in_HSE06": {"hydrostatic_pressure": {"volume_change_%": [-1.5, 0.0, 1.5], "pressure_GPa": [1.16, 0.0, -1.09], "band_gap_eV": [3.356, 3.285, 3.214], "charge_+3": {"change_in_formation_energy_meV": [265, 0, -266], "the_same_at_the_conduction_band_meV": [479, 0, -478], "mean_distance_from_H_to_its_1_nearest_S_Å": [1.345, 1.344, 1.344], "mean_distance_from_an_empty_site_of_S_to_its_neighbours_Å": [2.964, 2.99, 3.015]}, "charge_+1": {"change_in_formation_energy_meV": [15, 0, -23], "the_same_at_the_conduction_band_meV": [87, 0, -93], "mean_distance_from_H_to_its_2_nearest_Zn_Å": [1.797, 1.806, 1.814]}, "charge_-1": {"change_in_formation_energy_meV": [-86, 0, 69], "mean_distance_from_H_to_its_2_nearest_Zn_Å": [1.699, 1.711, 1.725], "mean_distance_from_an_empty_site_of_S_to_its_neighbours_Å": [2.075, 2.1, 2.125]}, "(+3/+1)_above_the_valence_band_eV": [0.269, 0.394, 0.515], "(+1/-1)_above_the_valence_band_eV": [2.551, 2.601, 2.647]}, "biaxial_strain_on_(0 0 1)_unless_another_is_named": {"strain_%": [-2.0, -1.0, 0.0, 1.0, 2.0], "stress_GPa": [-1.97, -0.95, 0.0, 0.9, 1.75], "volume_change_per_unit_strain": 0.82, "band_gap_eV": [3.301, 3.295, 3.285, 3.195, 3.109], "rise_of_the_valence_top_beyond_its_mean_slope_meV": [58, 27, 0, 50, 95], "what_spin–orbit_coupling_would_add_to_that_rise_meV": [-1, 0, 0, -14, -19], "charge_+3": {"plane": ["(0 0 1)", "(0 0 1)", null, "(0 1 0)", "(0 1 0)"], "change_in_formation_energy_meV": [399, 204, 0, -12, -54], "the_same_at_the_conduction_band_meV": [449, 236, 0, -281, -581], "mean_distance_from_H_to_its_1_nearest_S_Å": [1.343, 1.344, 1.344, 1.344, 1.343], "mean_distance_from_an_empty_site_of_S_to_its_neighbours_Å": [2.967, 2.978, 2.99, 3.005, 3.02]}, "charge_+1": {"plane": ["(0 1 0)", "(0 1 0)", null, "(0 0 1)", "(0 0 1)"], "change_in_formation_energy_meV": [-11, -2, 0, 18, 23], "the_same_at_the_conduction_band_meV": [5, 9, 0, -72, -152], "mean_distance_from_H_to_its_2_nearest_Zn_Å": [1.777, 1.791, 1.806, 1.807, 1.805]}, "charge_-1": {"plane": ["(0 0 1)", "(0 0 1)", null, "(0 1 0)", "(0 1 0)"], "change_in_formation_energy_meV": [-370, -175, 0, -57, -113], "mean_distance_from_H_to_its_2_nearest_Zn_Å": [1.689, 1.701, 1.711, 1.716, 1.722], "mean_distance_from_an_empty_site_of_S_to_its_neighbours_Å": [2.09, 2.093, 2.1, 2.117, 2.134]}, "(+3/+1)_above_the_valence_band_eV": [0.188, 0.291, 0.394, 0.409, 0.433], "(+1/-1)_above_the_valence_band_eV": [2.422, 2.515, 2.601, 2.564, 2.533]}, "uniaxial_stress_along_[1 1 0]_unless_another_is_named": {"strain_%": [-1.0, 0.0, 1.0], "stress_GPa": [-0.96, 0.0, 0.92], "volume_change_per_unit_strain": 0.42, "band_gap_eV": [3.261, 3.285, 3.238], "rise_of_the_valence_top_beyond_its_mean_slope_meV": [42, 0, 25], "what_spin–orbit_coupling_would_add_to_that_rise_meV": [-13, 0, -5], "charge_+3": {"direction": ["[1 1 0]", null, "[0 1 1]"], "change_in_formation_energy_meV": [182, 0, -13], "the_same_at_the_conduction_band_meV": [112, 0, -152], "mean_distance_from_H_to_its_1_nearest_S_Å": [1.344, 1.344, 1.344], "mean_distance_from_an_empty_site_of_S_to_its_neighbours_Å": [2.985, 2.99, 2.998]}, "charge_+1": {"direction": ["[1 0 1]", null, "[1 0 -1]"], "change_in_formation_energy_meV": [-4, 0, 2], "the_same_at_the_conduction_band_meV": [-28, 0, -45], "mean_distance_from_H_to_its_2_nearest_Zn_Å": [1.793, 1.806, 1.806]}, "charge_-1": {"direction": ["[1 -1 0]", null, "[1 0 -1]"], "change_in_formation_energy_meV": [-118, 0, -33], "mean_distance_from_H_to_its_2_nearest_Zn_Å": [1.711, 1.711, 1.715], "mean_distance_from_an_empty_site_of_S_to_its_neighbours_Å": [2.096, 2.1, 2.109]}, "(+3/+1)_above_the_valence_band_eV": [0.3, 0.394, 0.401], "(+1/-1)_above_the_valence_band_eV": [2.545, 2.601, 2.584]}}, "run_times": ["r²SCAN relaxation and search for lower states of the perfect supercell, in the DFT code (256 atoms): 295 s on 32 vCPUs (AMD EPYC).", "r²SCAN relaxation, in the DFT code, 6 runs (256 atoms): 135 to 1,027 s each on 16 vCPUs (AMD EPYC, Intel Xeon).", "HSE06 relaxation and search for lower states of the perfect supercell, in the DFT code (256 atoms): 72 s on one H200.", "HSE06 relaxation and search for lower states, in the DFT code, 3 runs (256 atoms): 78 to 87 s each on one H200.", "HSE06 relaxations and searches for lower states under strain of the perfect supercell, in the DFT code, 8 runs (256 atoms): 132 to 258 s each on one H200.", "HSE06 relaxations and searches for lower states under strain, in the DFT code, 3 runs (256 atoms): 562 to 574 s each on one H200.", "DD-r²SCAN relaxation and search for lower states of the perfect supercell, in the DFT code (256 atoms): 98 s on one H200.", "DD-r²SCAN relaxation and search for lower states, in the DFT code, 3 runs (256 atoms): 106 s each on one H200.", "r²SCAN relaxation and search for lower states, in the DFT code, 3 runs (256 atoms): 180 to 490 s each on 32 vCPUs (AMD EPYC, Intel Xeon)."]}